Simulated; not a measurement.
{"property": "local vibrational modes of a defect", "host": "bixbyite In₂O₃", "formula": "In2O3", "defect": "N on a site of O paired with W on a site of In", "symbol": "N_O–W_In", "charge": "+2", "space_group_of_the_host": "Ia-3", "series": ["Local modes of N on a site of O paired with another defect, in bixbyite In₂O₃", "Local modes of N_O–W_In in bixbyite In₂O₃, by charge", "Local modes of N_O–W_In(+2) across hosts"], "method": "Every value is calculated by DFT, and not measured, in the plane-wave PAW program VASP 6.6.1, and is in the meta-GGA r²SCAN unless it's under another method's name. The cell has 80 sites, on the lattice of r²SCAN in our DFT code, with one mean-value k-point, a cutoff of 500 eV and the PAW files In_d, N_GW_new, O_GW_new and W_sv_GW. Its charge has a uniform background, and its forces no correction for that. Each run began with a rough one in PBEsol, from neutral atoms, whose mismatch in charge can set off a BRMIX warning there. The form and spin that it starts from were the lowest at this charge in HSE06, in a search of many sites, shapes and spins in our DFT code, on an earlier build, in which this charge is stable for some Fermi levels. That leaves out states whose carrier spreads into the host's bands. Such a search misses a lower form in about 4% of cases. r²SCAN relaxed that start, and moved the light atom (N#1) by ±0.02 Å along three axes. The other force constants began as the perfect supercell's in r²SCAN, with guessed springs for new bonds. Those that a local mode needs were then calculated, by further moves along it, until at least 95% of it lay along calculated moves. That analysis is by our own code. To compare methods, the screened hybrid HSE06 and the GGAs PBEsol and RPBE were each set to relax the defect in that cell, and to move it there along the highest of those modes, up to three (only the highest of a degenerate set), allowing for a small change in their shape. All keep that one lattice. Each method's own would change its values. There is no dispersion term, spin–orbit coupling, temperature or zero-point expansion of the lattice.", "lab_check": "For modes of heavier atoms, r²SCAN passed a check against 45 measured lines in semiconductors, with none in an oxide. It found no mode for one. Its harmonic values of the rest were 2.0% off on average and 9% at worst, and its changes between defects in one host were 8% off, with the right sign in 269 of the 270 that were over 3%. HSE06 was about 2% off, and PBEsol and RPBE 3 to 4% too low. Over both H and heavier atoms, 45 isotope shifts were 4.6% off. Most of the measured lines were read in abstracts, reviews and tables, and no mode in a gap of the host's bands was among them.", "known_error": "In 95 defects in oxides, nitrides and other crystals with wide gaps, a cell of about twice this size changed local modes by 0.5% on average and 2.6% at most, but for one that relaxed otherwise. A 2×2×2 k-mesh changed those of about 120 defects by 0.2% on average and 3% at most. Harder PAW files at 950 eV changed 115 defects' modes by 0.5% on average and 7% at most. Moving every atom changed three defects' by at most 0.2%. A mode near a band's edge can count as local in one cell and not in another, and one can be missed if it's weakly localised, above all in a gap, or if it lies mostly on a displaced neighbour. Under 1,000 cm⁻¹ HSE06's values, which come from its forces, are now and then rough. ", "definitions": "A local mode here lies outside the perfect crystal's phonon bands (over 1% above their top, or in a gap and 2.5% clear of them), and has at least 30% of its kinetic energy on the light atoms and their neighbours. The defect's other atoms may have modes of their own, which are given apart, and only where they were calculated and lie over 2% above the bands. The point group is that of the atoms within about 3 Å of the defect, to 0.05 Å. Modes that it makes degenerate are given as one, at their mean, since the cell's shape and its k-points can split them, and can lower the point group too. Wavenumbers are harmonic unless they're called anharmonic, and are for each element's commonest isotope. Whether a mode shows in infrared absorption or Raman scattering isn't calculated. A light atom's force constants and own wavenumbers are with every other atom held, along its three principal axes, and aren't lines of a spectrum. Its quartiles are those of the wavenumbers among which its kinetic energy along that axis is shared once all atoms move. Inside the host's bands these are rough, since they rest mostly on the perfect crystal's force constants, and are no sharp lines. A small v is a vacancy.", "notes": ["The perfect host's force constants were calculated with the PAW file In_d_GW in place of In_d."], "structure_in_r²SCAN": {"shape": "One N lies on a 4-fold site of O, with 1 W at 1.80 Å, 3 In at 2.32 to 2.39 Å and 6 O at 2.65 to 2.99 Å. One W lies on a 6-fold site of In, with 1 N at 1.80 Å and 5 O at 1.90 to 2.29 Å. Those two atoms are 1.80 Å apart.", "point_group": "C1", "atoms_Å": {"N#1": "0.000 0.000 0.000", "W#2": "-0.901 1.325 0.815", "In#3": "1.596 -1.446 0.869", "In#4": "-0.635 -1.458 -1.696", "In#5": "1.615 1.129 -1.355", "O#6": "-1.983 0.061 1.762", "O#7": "0.182 2.682 -0.482", "O#8": "0.404 1.991 2.031", "O#9": "0.605 0.004 -2.829", "In#10": "1.586 3.701 0.823", "O#11": "-2.292 1.980 -0.333"}, "largest_force_left_eV/Å": 0.004}, "electrons_in_r²SCAN": {"net_spin_μB": 0, "least_gap_within_one_spin_at_the_k_point_eV": 2.55, "energies_of_other_net_spins_above_it_unrelaxed_eV": {"2 μB": 2.54}}, "top_of_the_host's_phonon_bands_in_r²SCAN": "628 cm⁻¹, from the force constants of a perfect cell of 160 sites. Those lack the long-range field of the longest longitudinal optical waves, which may lie higher, or in a gap. Without that field a gap among the optical bands can also close, and a mode in it then isn't listed.", "local_modes": [{"r²SCAN_wavenumber_cm⁻¹": 921, "degeneracy": 1, "lies": "47% above the host's phonon bands", "motion": "It mainly stretches W#2–N#1.", "shares_of_its_kinetic_energy": {"N#1": 0.85, "W#2": 0.03, "O#6": 0.03, "O#8": 0.03, "O#11": 0.02}, "moves_for_a_longest_of_1": {"N#1": "0.48 -0.75 -0.46", "W#2": "-0.03 0.04 0.02", "O#6": "-0.11 -0.11 0.09", "O#7": "0.05 0.05 -0.05", "O#8": "0.11 0.05 0.11", "O#9": "0.00 -0.01 0.06", "O#11": "-0.11 0.04 -0.11"}, "changes_of_bonds_with_those_moves": {"N#1–W#2": 1.06, "N#1–In#3": -0.63, "N#1–In#4": -0.67, "N#1–In#5": -0.23, "N#1–O#6": 0.82, "N#1–O#7": 0.68, "N#1–O#8": 0.9, "N#1–O#9": -0.6}, "direction_of_N#1's_move": "13° from a ⟨111⟩ direction", "isotopes_in_r²SCAN": [{"change": "¹⁵N in place of ¹⁴N at N#1", "wavenumber_cm⁻¹": 895, "shift_cm⁻¹": -26.2}], "by_method_cm⁻¹": {"r²SCAN": 921, "HSE06": 947, "PBEsol": 891, "RPBE": 906}, "methods'_range_as_%_of_their_mean": 6.1}, {"r²SCAN_wavenumber_cm⁻¹": 692, "degeneracy": 1, "lies": "10% above the host's phonon bands", "motion": "It's mostly a motion of other atoms, with under a tenth of its kinetic energy on N#1.", "shares_of_its_kinetic_energy": {"O#6": 0.33, "O#8": 0.21, "O#11": 0.17, "N#1": 0.05, "O#7": 0.03, "W#2": 0.03}, "moves_for_a_longest_of_1": {"N#1": "-0.14 0.36 0.12", "W#2": "0.05 -0.04 -0.05", "O#6": "-0.58 -0.62 0.53", "O#7": "0.06 0.25 -0.19", "O#8": "0.50 0.22 0.58", "O#9": "-0.02 -0.03 -0.21", "O#11": "-0.52 0.23 -0.46"}, "changes_of_bonds_with_those_moves": {"N#1–W#2": -0.47, "N#1–In#3": 0.25, "N#1–In#4": 0.25, "N#1–O#6": 0.58, "N#1–O#8": 0.32, "N#1–O#9": 0.34}, "isotopes_in_r²SCAN": [{"change": "¹⁵N in place of ¹⁴N at N#1", "wavenumber_cm⁻¹": 691, "shift_cm⁻¹": -1.2}], "by_method_cm⁻¹": {"r²SCAN": 692, "HSE06": 702, "PBEsol": 675, "RPBE": 682}, "methods'_range_as_%_of_their_mean": 3.9}, {"r²SCAN_wavenumber_cm⁻¹": 649, "degeneracy": 1, "lies": "3% above the host's phonon bands, but so near them that the longest longitudinal optical waves, which the cell lacks, may reach it", "motion": "It's mostly a motion of other atoms, with under a tenth of its kinetic energy on N#1.", "shares_of_its_kinetic_energy": {"O#6": 0.21, "O#8": 0.2, "W#2": 0.03, "O#11": 0.02}, "moves_for_a_longest_of_1": {"N#1": "0.10 0.09 -0.06", "W#2": "0.07 0.08 0.00", "O#6": "-0.62 -0.59 0.51", "O#7": "-0.09 -0.12 0.03", "O#8": "-0.64 -0.27 -0.69", "O#9": "-0.01 0.01 0.12", "O#11": "0.21 -0.11 0.23"}, "changes_of_bonds_with_those_moves": {"N#1–In#5": -0.13, "N#1–O#6": 0.9, "N#1–O#7": -0.23, "N#1–O#8": -0.8, "N#1–O#9": -0.19}, "by_method_cm⁻¹": {"r²SCAN": 649, "HSE06": 653, "PBEsol": 631, "RPBE": 642}, "methods'_range_as_%_of_their_mean": 3.5}, {"r²SCAN_wavenumber_cm⁻¹": 279, "degeneracy": 1, "lies": "in the gap between the host's phonon bands, from 259 to 290 cm⁻¹", "shares_of_its_kinetic_energy": {"N#1": 0.15, "O#6": 0.15, "O#7": 0.08, "O#11": 0.07, "W#2": 0.07, "O#8": 0.04}, "moves_for_a_longest_of_1": {"N#1": "-0.58 -0.65 0.48", "W#2": "0.15 0.06 -0.09", "In#4": "0.04 0.06 -0.03", "O#6": "-0.50 0.63 0.47", "O#7": "-0.39 -0.48 0.27", "O#8": "0.03 -0.39 0.26", "O#9": "-0.07 0.09 0.24", "In#10": "0.00 -0.02 -0.06", "O#11": "-0.50 -0.32 0.27"}, "changes_of_bonds_with_those_moves": {"N#1–In#3": -0.21, "N#1–In#4": -0.24, "N#1–In#5": 0.99, "N#1–O#7": 0.22, "N#1–O#8": 0.12, "N#1–O#9": 0.34}, "isotopes_in_r²SCAN": [{"change": "¹⁵N in place of ¹⁴N at N#1", "wavenumber_cm⁻¹": 277, "shift_cm⁻¹": -1.4}]}, {"r²SCAN_wavenumber_cm⁻¹": 276, "degeneracy": 1, "lies": "in the gap between the host's phonon bands, from 259 to 290 cm⁻¹", "shares_of_its_kinetic_energy": {"O#8": 0.19, "O#11": 0.15, "N#1": 0.12, "W#2": 0.06}, "moves_for_a_longest_of_1": {"N#1": "-0.50 0.06 -0.67", "W#2": "0.09 0.00 0.14", "O#6": "-0.12 -0.11 -0.26", "O#7": "0.03 0.16 0.14", "O#8": "0.51 -0.84 -0.17", "O#9": "0.12 0.13 -0.26", "In#10": "-0.07 -0.01 0.05", "O#11": "-0.08 0.80 0.39"}, "changes_of_bonds_with_those_moves": {"N#1–In#3": 0.65, "N#1–In#4": -0.57, "N#1–O#8": -0.12, "N#1–O#9": -0.27}, "isotopes_in_r²SCAN": [{"change": "¹⁵N in place of ¹⁴N at N#1", "wavenumber_cm⁻¹": 274, "shift_cm⁻¹": -1.2}]}, {"r²SCAN_wavenumber_cm⁻¹": 266, "degeneracy": 1, "lies": "in the gap between the host's phonon bands, from 259 to 290 cm⁻¹, but so near them that the longest longitudinal optical waves, which the cell lacks, may reach it", "motion": "It's mostly a motion of other atoms, with under a tenth of its kinetic energy on N#1.", "shares_of_its_kinetic_energy": {"O#7": 0.1, "O#8": 0.09, "In#10": 0.09, "N#1": 0.09, "In#5": 0.06, "O#6": 0.05, "O#11": 0.04, "In#4": 0.04}, "moves_for_a_longest_of_1": {"N#1": "-0.61 -0.63 0.48", "W#2": "-0.08 -0.02 0.07", "In#3": "0.05 0.08 -0.01", "In#4": "0.09 0.16 -0.13", "In#5": "-0.12 -0.23 -0.10", "O#6": "-0.50 0.34 0.36", "O#7": "0.51 -0.44 -0.73", "O#8": "0.64 0.17 -0.71", "O#9": "-0.12 0.02 -0.03", "In#10": "-0.02 0.27 0.22", "O#11": "0.44 -0.17 -0.46"}, "changes_of_bonds_with_those_moves": {"N#1–In#3": -0.18, "N#1–In#4": -0.24, "N#1–In#5": 0.85, "N#1–O#6": -0.13, "N#1–O#7": 0.48, "N#1–O#8": -0.11, "N#1–O#9": 0.6}, "isotopes_in_r²SCAN": [{"change": "¹⁵N in place of ¹⁴N at N#1", "no_value": "It then mixes with other modes, or no longer counts as local."}]}], "light_atoms_in_r²SCAN": [{"atom": "N#1", "neighbours_Å": {"W#2": 1.798, "In#3": 2.322, "In#4": 2.325, "In#5": 2.392, "O#6": 2.653, "O#7": 2.731, "O#8": 2.873, "O#9": 2.893}, "principal_axes": [{"axis": "-0.48 0.76 0.45", "force_constant_eV/Å²": 38.9, "own_wavenumber_cm⁻¹": 869, "quartiles_cm⁻¹": [920, 920, 920]}, {"axis": "-0.49 -0.65 0.58", "force_constant_eV/Å²": 8.7, "own_wavenumber_cm⁻¹": 411, "quartiles_cm⁻¹": [280, 390, 510]}, {"axis": "0.73 0.06 0.68", "force_constant_eV/Å²": 6.74, "own_wavenumber_cm⁻¹": 362, "quartiles_cm⁻¹": [280, 360, 400]}]}], "bonds_by_method_Å": {"N#1–W#2": {"r²SCAN": 1.798, "HSE06": 1.783, "PBEsol": 1.811, "RPBE": 1.808}}, "host_crystal": {"primitive_cell_Å": ["5.0785 5.0785 5.0785", "5.0785 -5.0785 -5.0785", "-5.0785 5.0785 -5.0785"], "supercell_matrices": {"80 sites": [[1, 0, 1], [0, 1, 1], [-1, -1, 0]]}}, "run_times": ["r²SCAN relaxation, force constants and local modes, in VASP, in the small cell (80 atoms): 9,399 s on 16 vCPUs (AMD EPYC).", "HSE06 relaxation and displacements, in VASP, in the small cell (80 atoms): 3,857 s on 32 vCPUs (AMD EPYC).", "PBEsol relaxation and displacements, in VASP, in the small cell (80 atoms): 754 s on 16 vCPUs (AMD EPYC).", "RPBE relaxation and displacements, in VASP, in the small cell (80 atoms): 609 s on 16 vCPUs (AMD EPYC).", "r²SCAN single point at another spin, in VASP, in the small cell (80 atoms): 236 s on 16 vCPUs (AMD EPYC)."]}